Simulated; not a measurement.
{"material": "P-43m Cu₃VS₄(110) on Pna2₁ MgSiN₂(010)", "family": "junctions of semiconductors and insulators", "design": {"substrate": "MgSiN2", "film": "Cu3VS4", "fit": 1}, "method": "One abrupt interface between two stoichiometric slabs in vacuum, at 0 K, with the film strained to the substrate. Indices are on the axes of each space group's standard setting. Each crystal was relaxed beforehand in r²SCAN+rVV10 in VASP. The learned potential PET-MAD ranked its faces and endings, and with D3 chose the arrangement, and but for magnetic metals and some other magnets set the film's thinning and inner displacements and each slab's far face, which DFT holds as they are. r²SCAN+rVV10 in our DFT code (PAW, 480 eV, dipole correction) relaxed up to 6 Å on each side of the interface, and the same atoms of each slab alone, for up to three pairs of endings. The values are those of the pair with the highest work of separation less the cost of its two cuts, which is the potential's less what the bare slabs gain in DFT. That pair's bare film is then compared, by its shape, with a table, made once beforehand, of the substrates that this library's calculations relaxed for the same cut of its face. Here the most like of them lies clearly above the lowest in a cell that tiles this one, of those with no more paired anions. So the film is also started from that lowest slab, strained to fit, and relaxed and run in the same way as the search's. It ends 0.21 J/m² lower, so the work of separation, the film's bare levels and the dipole are that film's. The field that carries the film's band edges to the interface in the joined cell is still fitted with the search's own film. Band edges are those of the unstrained bulk crystals in HSE06, plus any spin–orbit shift, lined up by the atoms' potentials in each slab's middle, and followed to the interface along any field there. The spin–orbit shifts of Cu₃VS₄ are from r²SCAN in VASP.", "check_against_measurements": {"summary": "The valence offsets were compared with published measurements on 103 pairs, whatever face was measured, and the conduction offsets on 40, many of them derived from measured gaps. They were 0.91 and 0.93 eV off (root mean square). Half of the valence offsets were within 0.38 eV, but 19 missed by over 1 eV, and the worst by 3.9 eV. Sorted afterwards, those with a face that is said to be made neutral by a partly filled plane, or with a warning of a field, did no better than predicting no change, and those with a gap of over 6 eV were about 1.2 eV off. The work and the dipole are unchecked. About a fifth of the library was added after this comparison: most of its magnets, ordered alloys and semimetals, every crystal of over 24 atoms, and those with Pr, Nd or a noble gas.", "properties": {"valence offset": {"bar": "missed, with a mean error in a change of 0.92 eV, against a bar of 0.35 and 1.76 for predicting no change", "least_change_taken_as_resolved": "0.95 eV"}, "conduction offset": {"bar": "missed, with a mean error in a change of 0.70 eV, against a bar of 0.35 and 1.42 for predicting no change", "least_change_taken_as_resolved": "0.95 eV"}}}, "warnings": ["Nothing tests how far the two crystals would react in time, or whether this interface could be grown. Other faces, endings or oxygen contents can give very different values."], "caution": "Some of these results are doubtful; see the notes after them.", "substrate": {"formula": "MgSiN2", "space_group": "Pna2_1", "lattice_lengths_A": [5.261, 6.445, 4.974], "face": "(010)", "cells_in_the_ending": 1, "outer_planes_before_relaxing": "MgSiN, N at 0.4 Å, MgSiN at 1.7 Å, N at 2.0 Å", "on_the_relaxed_bare_face": "each element's outermost atom lies at a depth of 0.0 Å for N, 0.2 Å for Mg and 0.5 Å for Si", "hse06_gap_eV": 5.59, "r2scan_rvv10_gap_without_spin_orbit_coupling_eV": 4.77, "spin_orbit_coupling_included": false, "bare_ionisation_energy_eV": 6.52, "bare_electron_affinity_eV": 0.94}, "film": {"formula": "Cu3VS4", "space_group": "P-43m", "lattice_lengths_A": [5.342, 5.342, 5.342], "face": "(110)", "cells_in_the_ending": 1, "outer_planes_before_relaxing": "CuS, CuVS₂ at 1.9 Å (the cut goes through a plane of Cu₂S₂, and leaves it partly filled, with CuS)", "on_the_relaxed_bare_face": "each element's outermost atom lies at a depth of 0.0 Å for S, 1.7 Å for V and 1.7 Å for Cu", "note": "The lattice lengths are the unstrained crystal's, and the bare levels the strained film's.", "hse06_gap_eV": 2.0, "r2scan_rvv10_gap_without_spin_orbit_coupling_eV": 1.19, "spin_orbit_coupling_included": true, "bare_ionisation_energy_eV": 7.13, "bare_electron_affinity_eV": 5.13}, "fit": "2 cells of Cu₃VS₄(110) on 3 of MgSiN₂(010), with [001] along [100], in 78.5 Å² and 240 atoms; the film is strained by −1.2% and −1.5% in the plane and +1.1% along its normal", "values": {"valence_offset_eV": 1.7, "conduction_offset_eV": -1.89, "work_of_separation_J_per_m2": 0.81, "shortest_distance_across_A": 1.87, "interface_dipole_eV": 2.3, "alignment": "straddling (type I), with the lower conduction edge in Cu₃VS₄ and the higher valence edge in Cu₃VS₄"}, "standard_errors": {}, "definitions": {"valence_offset_eV": "The film's valence edge less the substrate's.", "conduction_offset_eV": "The film's conduction edge less the substrate's.", "work_of_separation_J_per_m2": "The energy to part the interface into two relaxed slabs, with the film still strained.", "shortest_distance_across_A": "The shortest distance between an atom of the substrate and one of the film.", "interface_dipole_eV": "How far joining raises the film's levels against the substrate's, from where a common vacuum level puts them."}, "search": ["the learned potential PET-MAD, with D3's dispersion, relaxed 64 placings of 2 pairs of endings, and has a work of separation of 1.06 J/m² for this one, against its own bare slabs", "MgSiN₂ ends, before relaxing and in one cell of its face, in MgSiN, N at 0.4 Å, MgSiN at 1.7 Å, N at 2.0 Å", "Cu₃VS₄ ends, before relaxing and in one cell of its face, in CuS, CuVS₂ at 1.9 Å (the cut goes through a plane of Cu₂S₂, and leaves it partly filled, with CuS)"], "other_endings": ["with MgSiN₂ ending in another arrangement of the same planes, the search's own cells rank 0.16 J/m² behind in the same DFT, and that pair was taken no further"], "bonding": "shortest distance across 1.87 Å (Cu–N, the film's atom first); contacts within 1.17 times their covalent radii and 0.7 Å of both atoms' shortest: Cu–N 2.5 per nm² at 1.87–1.99 Å, S–Mg 2.5 per nm² at 2.48–2.62 Å", "structure": {"cell_A": [[0.0, 5.261, 0.0], [-14.922, 0.0, 0.0], [0.0, 0.0, 56.0]], "symbols": "N Si Mg N N Mg Si N N Si Mg N N Mg Si N N Si Mg N N Mg Si N N Si Mg N N Mg Si N N Si Mg N N Mg Si N N Si Mg N N Mg Si N N Si Mg N N Mg Si N N Si Mg N N Mg Si N N Si Mg N N Mg Si N N Si Mg N N Mg Si N N Si Mg N N Mg Si N N Si Mg N N Mg Si N N Si Mg N N Mg Si N N Si Mg N N Mg Si N N Si Mg N N Mg Si N N Si Mg N N Mg Si N N Si Mg N N Mg Si N N Si Mg N N Mg Si N Cu S Cu V S S S Cu Cu S Cu V S S S Cu Cu S Cu V S S S Cu Cu S Cu V S S S Cu Cu S Cu V S S S Cu Cu S Cu V S S S Cu Cu S Cu V S S S Cu Cu S Cu V S S S Cu Cu S Cu V S S S Cu Cu S Cu V S S S Cu Cu S Cu V S S S Cu Cu S Cu V S S S Cu", "substrate_atoms": 144, "positions_from_the_learned_potential_A": [[-7.05, 2.1, 6.65], [-7.6, 0.65, 7.14], [-5.03, 2.17, 6.81], [-9.23, 0.27, 7.05], [-6.75, 4.99, 8.28], [-7.47, 3.12, 8.39], [-5.02, 4.89, 8.45], [-9.57, 3.2, 8.63], [-9.57, 0.57, 9.87], [-5.04, 2.27, 10.05], [-7.46, 0.45, 10.11], [-6.77, 2.39, 10.24], [-9.25, 2.89, 11.47], [-4.98, 4.82, 11.65], [-7.53, 3.0, 11.67], [-7.08, 4.69, 11.86], [-7.08, 2.06, 13.08], [-7.53, 0.37, 13.27], [-4.98, 2.19, 13.29], [-9.25, 0.26, 13.47], [-6.77, 5.0, 14.7], [-7.46, 3.07, 14.87], [-5.04, 4.89, 14.89], [-9.57, 3.2, 15.08], [-9.57, 0.57, 16.3], [-5.04, 2.26, 16.5], [-7.46, 0.44, 16.51], [-6.77, 2.37, 16.69], [-9.25, 2.89, 17.92], [-4.98, 4.82, 18.1], [-7.53, 3.0, 18.11], [-7.08, 4.69, 18.31], [-7.08, 2.06, 19.53], [-7.53, 0.37, 19.72], [-4.98, 2.17, 19.72], [-9.26, 0.27, 19.95], [-6.78, 4.99, 21.13], [-7.5, 3.07, 21.25], [-5.05, 4.87, 21.3], [-9.61, 3.23, 21.54], [-9.59, 0.62, 22.85], [-5.03, 2.2, 22.89], [-7.46, 0.46, 22.97], [-6.76, 2.31, 23.04], [-9.16, 3.09, 24.31], [-4.67, 4.82, 24.56], [-7.51, 3.27, 24.19], [-6.72, 4.66, 24.57], [-2.08, 2.1, 6.65], [-2.63, 0.65, 7.14], [-0.06, 2.17, 6.81], [-4.25, 0.27, 7.05], [-1.77, 4.99, 8.28], [-2.5, 3.12, 8.39], [-0.04, 4.89, 8.45], [-4.6, 3.2, 8.63], [-4.59, 0.57, 9.87], [-0.07, 2.27, 10.05], [-2.48, 0.45, 10.11], [-1.79, 2.39, 10.24], [-4.28, 2.89, 11.47], [-0.0, 4.82, 11.65], [-2.55, 3.0, 11.67], [-2.1, 4.69, 11.86], [-2.1, 2.06, 13.08], [-2.55, 0.37, 13.27], [-0.0, 2.19, 13.29], [-4.28, 0.26, 13.47], [-1.79, 5.0, 14.7], [-2.49, 3.07, 14.87], [-0.06, 4.89, 14.89], [-4.59, 3.2, 15.08], [-4.59, 0.57, 16.3], [-0.06, 2.26, 16.5], [-2.49, 0.44, 16.51], [-1.79, 2.37, 16.69], [-4.28, 2.89, 17.92], [-0.0, 4.82, 18.1], [-2.55, 3.0, 18.11], [-2.1, 4.69, 18.31], [-2.1, 2.06, 19.53], [-2.55, 0.37, 19.71], [-14.92, 2.19, 19.73], [-4.28, 0.24, 19.89], [-1.77, 5.01, 21.12], [-2.48, 3.09, 21.25], [-0.05, 4.9, 21.34], [-4.58, 3.19, 21.5], [-4.59, 0.55, 22.67], [-0.04, 2.28, 22.92], [-2.53, 0.48, 22.87], [-1.77, 2.33, 23.07], [-4.29, 2.72, 24.34], [-0.34, 4.85, 24.6], [-2.71, 3.16, 24.18], [-2.38, 4.71, 24.6], [-12.03, 2.1, 6.65], [-12.57, 0.65, 7.14], [-10.01, 2.17, 6.81], [-14.2, 0.27, 7.05], [-11.72, 4.99, 8.28], [-12.45, 3.12, 8.39], [-9.99, 4.89, 8.45], [-14.54, 3.2, 8.63], [-14.54, 0.57, 9.87], [-10.02, 2.27, 10.05], [-12.43, 0.45, 10.11], [-11.74, 2.39, 10.24], [-14.23, 2.89, 11.47], [-9.95, 4.82, 11.65], [-12.5, 3.0, 11.67], [-12.05, 4.69, 11.86], [-12.05, 2.06, 13.08], [-12.5, 0.37, 13.27], [-9.95, 2.19, 13.29], [-14.23, 0.26, 13.47], [-11.74, 5.0, 14.7], [-12.44, 3.07, 14.87], [-10.01, 4.89, 14.89], [-14.54, 3.2, 15.08], [-14.54, 0.57, 16.3], [-10.01, 2.26, 16.5], [-12.44, 0.44, 16.51], [-11.74, 2.37, 16.69], [-14.23, 2.89, 17.92], [-9.95, 4.82, 18.1], [-12.5, 3.0, 18.11], [-12.05, 4.69, 18.31], [-12.05, 2.06, 19.53], [-12.49, 0.38, 19.73], [-9.96, 2.2, 19.74], [-14.22, 0.26, 19.92], [-11.75, 5.06, 21.2], [-12.41, 3.1, 21.3], [-10.02, 4.94, 21.4], [-14.52, 3.21, 21.5], [-14.55, 0.59, 22.78], [-9.98, 2.33, 23.0], [-12.46, 0.53, 23.1], [-11.72, 2.43, 23.22], [-14.26, 3.04, 24.28], [-10.0, 4.91, 24.83], [-12.63, 3.33, 24.31], [-12.04, 4.75, 24.94], [-2.38, 5.21, 48.98], [-4.28, 0.96, 49.35], [-4.34, 2.34, 47.54], [-4.38, 4.96, 47.52], [-2.5, 3.68, 47.44], [-13.6, 3.73, 47.54], [-4.39, 0.97, 45.72], [-13.7, 4.91, 45.6], [-2.52, 4.97, 45.57], [-0.63, 0.97, 45.48], [-0.64, 2.34, 43.67], [-0.63, 4.98, 43.67], [-13.75, 3.71, 43.67], [-2.44, 3.71, 43.67], [-0.63, 0.98, 41.86], [-2.49, 4.95, 41.76], [-13.68, 4.95, 41.76], [-4.36, 0.98, 41.66], [-4.37, 2.34, 39.85], [-4.36, 4.98, 39.85], [-2.55, 3.71, 39.85], [-13.63, 3.71, 39.85], [-4.36, 0.98, 38.04], [-13.68, 4.95, 37.94], [-2.49, 4.95, 37.94], [-0.63, 0.98, 37.85], [-0.64, 2.34, 36.03], [-0.63, 4.98, 36.03], [-13.75, 3.71, 36.03], [-2.44, 3.71, 36.03], [-0.63, 0.98, 34.22], [-2.49, 4.95, 34.12], [-13.68, 4.95, 34.12], [-4.36, 0.98, 34.03], [-4.33, 2.34, 32.19], [-4.34, 4.99, 32.17], [-2.53, 3.73, 32.16], [-13.66, 3.71, 32.23], [-4.33, 0.96, 30.35], [-13.66, 4.96, 30.34], [-2.43, 4.93, 30.17], [-0.57, 1.0, 30.12], [-0.44, 2.4, 28.37], [-0.4, 5.01, 28.3], [-13.51, 3.73, 28.42], [-2.2, 3.81, 28.17], [-0.08, 1.06, 26.56], [-13.15, 4.97, 26.55], [-9.85, 5.21, 48.98], [-11.74, 0.96, 49.35], [-11.8, 2.34, 47.54], [-11.84, 4.96, 47.52], [-9.96, 3.68, 47.44], [-6.14, 3.73, 47.54], [-11.85, 0.97, 45.72], [-6.24, 4.91, 45.6], [-9.98, 4.97, 45.57], [-8.09, 0.97, 45.48], [-8.1, 2.34, 43.67], [-8.09, 4.98, 43.67], [-6.29, 3.71, 43.67], [-9.9, 3.71, 43.67], [-8.09, 0.98, 41.86], [-9.95, 4.95, 41.76], [-6.22, 4.95, 41.76], [-11.82, 0.98, 41.66], [-11.83, 2.34, 39.85], [-11.82, 4.98, 39.85], [-10.02, 3.71, 39.85], [-6.17, 3.71, 39.85], [-11.82, 0.98, 38.04], [-6.22, 4.95, 37.94], [-9.95, 4.95, 37.94], [-8.09, 0.98, 37.85], [-8.1, 2.34, 36.03], [-8.09, 4.98, 36.03], [-6.29, 3.71, 36.03], [-9.9, 3.71, 36.03], [-8.09, 0.98, 34.22], [-9.95, 4.95, 34.12], [-6.22, 4.95, 34.12], [-11.82, 0.98, 34.03], [-11.87, 2.34, 32.25], [-11.84, 4.96, 32.26], [-10.04, 3.67, 32.29], [-6.14, 3.72, 32.18], [-11.81, 0.98, 30.46], [-6.22, 4.95, 30.23], [-9.95, 4.96, 30.48], [-8.11, 0.98, 30.27], [-8.29, 2.33, 28.45], [-8.34, 4.95, 28.5], [-6.48, 3.72, 28.28], [-10.06, 3.69, 28.62], [-8.73, 0.91, 26.7], [-7.01, 4.72, 26.41]], "relaxed_positions_A": [[-7.05, 2.1, 6.65], [-7.6, 0.65, 7.14], [-5.03, 2.17, 6.81], [-9.23, 0.27, 7.05], [-6.75, 4.99, 8.28], [-7.47, 3.12, 8.39], [-5.02, 4.89, 8.45], [-9.57, 3.2, 8.63], [-9.57, 0.57, 9.87], [-5.04, 2.27, 10.05], [-7.46, 0.45, 10.11], [-6.77, 2.39, 10.24], [-9.25, 2.89, 11.47], [-4.98, 4.82, 11.65], [-7.53, 3.0, 11.67], [-7.08, 4.69, 11.86], [-7.08, 2.06, 13.08], [-7.53, 0.37, 13.27], [-4.98, 2.19, 13.29], [-9.25, 0.26, 13.47], [-6.77, 5.0, 14.7], [-7.46, 3.07, 14.87], [-5.04, 4.89, 14.89], [-9.57, 3.2, 15.08], [-9.57, 0.57, 16.3], [-5.04, 2.26, 16.5], [-7.46, 0.44, 16.51], [-6.77, 2.37, 16.69], [-9.25, 2.89, 17.92], [-4.98, 4.82, 18.1], [-7.53, 3.0, 18.11], [-7.08, 4.69, 18.31], [-7.08, 2.06, 19.53], [-7.53, 0.37, 19.73], [-4.97, 2.17, 19.73], [-9.26, 0.27, 19.95], [-6.78, 4.98, 21.14], [-7.5, 3.07, 21.27], [-5.05, 4.86, 21.31], [-9.61, 3.22, 21.54], [-9.58, 0.61, 22.85], [-5.02, 2.19, 22.91], [-7.45, 0.43, 22.99], [-6.76, 2.3, 23.05], [-9.15, 3.08, 24.32], [-4.66, 4.81, 24.58], [-7.5, 3.24, 24.21], [-6.71, 4.64, 24.59], [-2.08, 2.1, 6.65], [-2.63, 0.65, 7.14], [-0.06, 2.17, 6.81], [-4.25, 0.27, 7.05], [-1.77, 4.99, 8.28], [-2.5, 3.12, 8.39], [-0.04, 4.89, 8.45], [-4.6, 3.2, 8.63], [-4.59, 0.57, 9.87], [-0.07, 2.27, 10.05], [-2.48, 0.45, 10.11], [-1.79, 2.39, 10.24], [-4.28, 2.89, 11.47], [-0.0, 4.82, 11.65], [-2.55, 3.0, 11.67], [-2.1, 4.69, 11.86], [-2.1, 2.06, 13.08], [-2.55, 0.37, 13.27], [-0.0, 2.19, 13.29], [-4.28, 0.26, 13.47], [-1.79, 5.0, 14.7], [-2.49, 3.07, 14.87], [-0.06, 4.89, 14.89], [-4.59, 3.2, 15.08], [-4.59, 0.57, 16.3], [-0.06, 2.26, 16.5], [-2.49, 0.44, 16.51], [-1.79, 2.37, 16.69], [-4.28, 2.89, 17.92], [-0.0, 4.82, 18.1], [-2.55, 3.0, 18.11], [-2.1, 4.69, 18.31], [-2.1, 2.06, 19.53], [-2.55, 0.37, 19.71], [-14.92, 2.19, 19.73], [-4.28, 0.24, 19.89], [-1.77, 5.0, 21.12], [-2.48, 3.09, 21.26], [-0.04, 4.9, 21.35], [-4.58, 3.18, 21.51], [-4.58, 0.54, 22.68], [-0.04, 2.27, 22.92], [-2.53, 0.47, 22.89], [-1.77, 2.32, 23.08], [-4.29, 2.71, 24.36], [-0.33, 4.84, 24.62], [-2.7, 3.15, 24.2], [-2.37, 4.7, 24.6], [-12.03, 2.1, 6.65], [-12.57, 0.65, 7.14], [-10.01, 2.17, 6.81], [-14.2, 0.27, 7.05], [-11.72, 4.99, 8.28], [-12.45, 3.12, 8.39], [-9.99, 4.89, 8.45], [-14.54, 3.2, 8.63], [-14.54, 0.57, 9.87], [-10.02, 2.27, 10.05], [-12.43, 0.45, 10.11], [-11.74, 2.39, 10.24], [-14.23, 2.89, 11.47], [-9.95, 4.82, 11.65], [-12.5, 3.0, 11.67], [-12.05, 4.69, 11.86], [-12.05, 2.06, 13.08], [-12.5, 0.37, 13.27], [-9.95, 2.19, 13.29], [-14.23, 0.26, 13.47], [-11.74, 5.0, 14.7], [-12.44, 3.07, 14.87], [-10.01, 4.89, 14.89], [-14.54, 3.2, 15.08], [-14.54, 0.57, 16.3], [-10.01, 2.26, 16.5], [-12.44, 0.44, 16.51], [-11.74, 2.37, 16.69], [-14.23, 2.89, 17.92], [-9.95, 4.82, 18.1], [-12.5, 3.0, 18.11], [-12.05, 4.69, 18.31], [-12.05, 2.06, 19.53], [-12.5, 0.37, 19.74], [-9.96, 2.2, 19.74], [-14.22, 0.26, 19.92], [-11.76, 5.06, 21.21], [-12.4, 3.09, 21.32], [-10.02, 4.93, 21.41], [-14.52, 3.2, 21.5], [-14.54, 0.58, 22.79], [-9.97, 2.32, 23.01], [-12.45, 0.51, 23.11], [-11.71, 2.42, 23.23], [-14.25, 3.04, 24.29], [-9.98, 4.9, 24.85], [-12.63, 3.31, 24.34], [-12.04, 4.73, 24.96], [-2.39, 5.24, 48.99], [-4.29, 0.98, 49.36], [-4.35, 2.36, 47.55], [-4.39, 4.99, 47.53], [-2.5, 3.7, 47.45], [-13.61, 3.75, 47.56], [-4.4, 1.0, 45.73], [-13.71, 4.93, 45.61], [-2.53, 5.0, 45.58], [-0.64, 1.0, 45.49], [-0.65, 2.37, 43.68], [-0.64, 5.0, 43.68], [-13.76, 3.73, 43.68], [-2.45, 3.73, 43.68], [-0.64, 1.0, 41.87], [-2.5, 4.97, 41.77], [-13.69, 4.98, 41.77], [-4.37, 1.0, 41.68], [-4.38, 2.37, 39.86], [-4.37, 5.0, 39.86], [-2.56, 3.73, 39.86], [-13.64, 3.73, 39.86], [-4.37, 1.0, 38.05], [-13.69, 4.97, 37.95], [-2.5, 4.98, 37.95], [-0.64, 1.0, 37.86], [-0.65, 2.37, 36.05], [-0.64, 5.0, 36.05], [-13.76, 3.73, 36.04], [-2.45, 3.73, 36.05], [-0.64, 1.0, 34.24], [-2.5, 4.97, 34.13], [-13.69, 4.98, 34.14], [-4.37, 1.0, 34.04], [-4.34, 2.36, 32.2], [-4.34, 5.0, 32.19], [-2.53, 3.75, 32.18], [-13.66, 3.73, 32.24], [-4.33, 0.98, 30.37], [-13.65, 4.98, 30.35], [-2.43, 4.95, 30.2], [-0.56, 1.02, 30.15], [-0.44, 2.43, 28.4], [-0.4, 5.04, 28.32], [-13.51, 3.76, 28.43], [-2.2, 3.84, 28.21], [-0.1, 1.08, 26.58], [-13.19, 5.01, 26.56], [-9.85, 5.24, 48.99], [-11.75, 0.98, 49.36], [-11.81, 2.36, 47.55], [-11.85, 4.99, 47.53], [-9.97, 3.7, 47.45], [-6.15, 3.75, 47.56], [-11.86, 1.0, 45.73], [-6.25, 4.93, 45.61], [-9.99, 5.0, 45.58], [-8.1, 1.0, 45.49], [-8.11, 2.37, 43.68], [-8.1, 5.0, 43.68], [-6.29, 3.73, 43.68], [-9.91, 3.73, 43.68], [-8.1, 1.0, 41.87], [-9.96, 4.97, 41.77], [-6.23, 4.98, 41.77], [-11.83, 1.0, 41.68], [-11.84, 2.37, 39.86], [-11.83, 5.0, 39.86], [-10.02, 3.73, 39.86], [-6.18, 3.73, 39.86], [-11.83, 1.0, 38.05], [-6.23, 4.97, 37.95], [-9.96, 4.98, 37.95], [-8.1, 1.0, 37.86], [-8.11, 2.37, 36.05], [-8.1, 5.0, 36.05], [-6.29, 3.73, 36.04], [-9.91, 3.73, 36.05], [-8.1, 1.0, 34.24], [-9.96, 4.97, 34.13], [-6.23, 4.98, 34.14], [-11.83, 1.0, 34.04], [-11.86, 2.37, 32.26], [-11.84, 4.98, 32.27], [-10.04, 3.69, 32.31], [-6.15, 3.74, 32.18], [-11.81, 1.01, 30.48], [-6.22, 4.98, 30.24], [-9.95, 5.0, 30.5], [-8.1, 1.01, 30.29], [-8.29, 2.37, 28.49], [-8.34, 4.99, 28.51], [-6.48, 3.78, 28.27], [-10.06, 3.72, 28.64], [-8.73, 0.98, 26.73], [-7.01, 4.87, 26.42]], "largest_force_eV_per_A": 0.026}, "notes_on_the_results": {"warnings": ["Cu₃VS₄'s bare levels, and so the dipole, are those of its partly filled plane, and may be far from a real surface's. So may the line-up, where the crystals hardly bond.", "Alone, the slab of Cu₃VS₄ has rearranged, moving an atom of Cu by 4.0 Å. Its bare levels are that slab's, and the work is measured against it.", "The joined cell is the search's own, and wasn't started again from the lower bare film, so it may not be the lowest. A lower one would have a higher work, and could have another line-up and dipole.", "The comparison with measurements had each search's own bare slabs and joined cell, so it doesn't test a work that is found this way."]}, "run_times": ["structure search with the learned potential PET-MAD and D3 (240 atoms): 591 s on 16 vCPUs (AMD EPYC).", "r²SCAN+rVV10 potentials and edges of a bulk crystal in our DFT code, 2 runs (8 to 16 atoms): 6 to 8 s each on 16 vCPUs (AMD EPYC).", "HSE06 band edges of a bulk crystal in our DFT code, 2 runs (8 to 16 atoms): 13 to 16 s each on 16 vCPUs (AMD EPYC).", "r²SCAN+rVV10 relaxation of a slab in our DFT code, 5 runs (96 to 240 atoms): 107 to 3,337 s each on 16 vCPUs (AMD EPYC, Intel Xeon).", "r²SCAN+rVV10 single point of a slab in our DFT code, 5 runs (96 to 240 atoms): 68 to 612 s each on 16 vCPUs (Intel Xeon).", "r²SCAN+rVV10 relaxation of the film that starts from the table's slab in our DFT code (96 atoms): 248 s on 16 vCPUs (Intel Xeon).", "r²SCAN+rVV10 single point of the film that starts from the table's slab in our DFT code (96 atoms): 80 s on 16 vCPUs (Intel Xeon).", "HSE06 band edges of MgSiN₂, at listed points and over the zone, in our DFT code (16 atoms): 18 s on 16 vCPUs (AMD EPYC).", "HSE06 band edges of Cu₃VS₄, at listed points and over the zone, in our DFT code (8 atoms): 15 s on 16 vCPUs (Intel Xeon)."]}